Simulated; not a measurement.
{"property": "how strain changes a point defect's energies", "host": "zinc-blende BAs", "formula": "BAs", "defect": "C on a site of As paired with Si on a site of B", "symbol": "C_As–Si_B", "method": "Plane-wave PAW DFT, in a supercell of 256 sites with one k-point away from Γ, Gaussian smearing of 0.01 eV and no symmetry, at 0 K and without vibrations, dispersion or spin–orbit coupling. Each charge starts from its own lowest site, structure and spin, which a search of many sites, rebonded shapes and random moves had found in r²SCAN and HSE06, without strain and with an older build. HSE06 relaxed the atoms to 0.005 eV/Å without strain, and to 0.01 at each strain of the series. DD-r²SCAN and r²SCAN each moved the atoms again, without strain. Each method has its own lattice and elastic constants, and its cutoff's middle is 390 eV in HSE06, 450 eV in DD-r²SCAN and 450 eV in r²SCAN. DD-r²SCAN is a dielectric-dependent global hybrid on r²SCAN, whose 10.7% of exact exchange is the inverse of r²SCAN's optical permittivity. G₀W₀ gives only the slope of the host's gap, on r²SCAN's orbitals and lattice and among 6×6×6 k-points. Each relaxed cell was searched for lower electronic states. A strained one starts from the unstrained structure and magnetic order, so another form may come lower under strain. Dipoles come from the stress less the perfect supercell's, averaged over the defect's own symmetry.", "known_error": "Against measurements, and as a share of their mean size, HSE06 missed the volumes of 12 dopants in Si, Ge, GaAs and diamond by 20% on average, the pressure shifts of 16 levels in Si, Ge, GaAs and InP by 19%, and the traceless dipoles of 6 defects in Si and diamond by 26%, with every clear sign right. Most of those levels' shifts are largely the band's own. No other host was checked, and so no oxide or nitride.", "definitions": "Strain and stress are positive in tension. The conventional cell's a lies along x and its b in the plane of x and y, and tensors are listed as xx, yy, zz, yz, xz and xy. The elastic dipole is minus the formation energy's slope in the strain, with the atoms' chemical potentials fixed. The relaxation volume is that energy's slope in the pressure, where 1 Å³ is 6.24 meV/GPa. It's the crystal's change of volume at a fixed number of sites. An atom's listed neighbours are only its nearest, and may leave out bonds that are over about a tenth longer. Under biaxial strain the crystal is a film on the named plane with a free face, and under uniaxial stress a bar along the named direction with free sides, both by linear elasticity. Slopes are for the printed orientation under each equivalent plane or direction. The series takes at each sign the one that lowers the energy most, as if the defect could turn.", "notes": [], "host_crystal": {"space_group": "F-43m", "a_b_c_Å": {"HSE06": [4.771, 4.771, 4.771], "DD-r²SCAN": [4.773, 4.773, 4.773], "r²SCAN": [4.785, 4.785, 4.785]}, "volume_per_atom_Å3": {"HSE06": 13.58, "DD-r²SCAN": 13.6, "r²SCAN": 13.69}, "bulk_modulus_GPa": {"HSE06": 146, "DD-r²SCAN": 145, "r²SCAN": 140}, "elastic_constants_in_HSE06_GPa": {"C11": 296, "C12": 71, "C44": 160}, "band_gap_eV": {"HSE06": 1.82, "DD-r²SCAN": 1.87, "r²SCAN": 1.38}, "gap_under_pressure_meV_per_GPa": {"HSE06": -6.7, "DD-r²SCAN": -6.5, "r²SCAN": -7.0, "G₀W₀": -5.5}}, "states": [{"charge": 0, "net_spin_μB": 0, "structure_in_HSE06": {"point_group_within_0.04_Å": "3m", "in_words": "One C has 3 B at 1.71 Å and 1 Si at 1.89 Å, and lies 0.19 Å from a site of As, which in the perfect crystal has 4 neighbours at a mean 2.07 Å. One Si has 1 C at 1.89 Å and 3 As at 2.33 Å, and lies 0.37 Å from a site of B, which in the perfect crystal has 4 neighbours at a mean 2.07 Å.", "nearest_atoms_Å": ["C -0.55 -0.55 0.55", "Si 0.55 0.55 -0.55", "B -1.48 -1.48 -0.55", "B -1.48 0.55 1.48", "B 0.55 -1.48 1.48", "As 2.01 2.01 0.53", "As -0.53 2.01 -2.01", "As 2.01 -0.53 -2.01"]}, "Bader_charges_and_volumes_in_HSE06": "C -2.23 e and 15.0 Å³; Si +2.11 e and 8.1 Å³; the perfect host's As -0.20 e and 18.5 Å³; the perfect host's B +0.20 e and 8.7 Å³", "elastic_dipole_eV": {"HSE06": [-4.4, -4.4, -4.4, -0.5, -0.5, 0.5], "DD-r²SCAN": [-4.3, -4.3, -4.3, -0.5, -0.5, 0.5], "r²SCAN": [-4.2, -4.2, -4.2, -0.5, -0.5, 0.5]}, "relaxation_volume_Å3": {"HSE06": -4.9, "DD-r²SCAN": -4.7, "r²SCAN": -4.7}, "slopes_of_the_formation_energy": {"meV_per_%_of_biaxial_strain": {"(0 0 1), (0 1 0), (1 0 0)": {"HSE06": 68, "DD-r²SCAN": 66, "r²SCAN": 64}}, "meV_per_%_of_strain_under_uniaxial_stress": {"[1 1 0], [1 0 -1], [0 1 -1]": {"HSE06": 28, "DD-r²SCAN": 27, "r²SCAN": 26}, "[1 -1 0], [0 1 1], [1 0 1]": {"HSE06": 39, "DD-r²SCAN": 37, "r²SCAN": 37}}}}], "agreement_of_the_methods": "Each of the defect's volumes and slopes has 3 methods. Of the 4 that aren't close to zero, they agree on every sign, and their range is a median 5% of the largest size.", "series_in_HSE06": {"hydrostatic_pressure": {"volume_change_%": [-1.5, 0.0, 1.5], "pressure_GPa": [2.26, 0.0, -2.11], "band_gap_eV": [1.804, 1.819, 1.834], "charge_0": {"change_in_formation_energy_meV": [-68, 0, 65], "mean_distance_from_C_to_its_3_nearest_B_Å": [1.706, 1.714, 1.722], "mean_distance_from_Si_to_its_1_nearest_C_Å": [1.878, 1.886, 1.895]}}, "biaxial_strain_on_(0 0 1)_unless_another_is_named": {"strain_%": [-2.0, -1.0, 0.0, 1.0, 2.0], "stress_GPa": [-7.17, -3.45, 0.0, 3.2, 6.18], "volume_change_per_unit_strain": 1.52, "band_gap_eV": [1.547, 1.685, 1.819, 1.603, 1.396], "charge_0": {"change_in_formation_energy_meV": [-146, -70, 0, 65, 125], "mean_distance_from_C_to_its_3_nearest_B_Å": [1.698, 1.706, 1.714, 1.722, 1.729], "mean_distance_from_Si_to_its_1_nearest_C_Å": [1.869, 1.878, 1.886, 1.895, 1.904]}}, "uniaxial_stress_along_[1 1 0]_unless_another_is_named": {"strain_%": [-1.0, 0.0, 1.0], "stress_GPa": [-3.36, 0.0, 3.17], "volume_change_per_unit_strain": 0.75, "band_gap_eV": [1.709, 1.819, 1.705], "charge_0": {"direction": ["[1 -1 0]", null, "[1 1 0]"], "change_in_formation_energy_meV": [-40, 0, 26], "mean_distance_from_C_to_its_3_nearest_B_Å": [1.708, 1.714, 1.716], "mean_distance_from_Si_to_its_1_nearest_C_Å": [1.886, 1.886, 1.895]}}}, "run_times": ["HSE06 relaxation and search for lower states of the perfect supercell, in the DFT code (256 atoms): 41 s on one H200.", "HSE06 relaxation and search for lower states, in the DFT code (256 atoms): 49 s on one H100.", "HSE06 relaxations and searches for lower states under strain of the perfect supercell, in the DFT code, 4 runs (256 atoms): 72 to 138 s each on one H200.", "HSE06 relaxations and searches for lower states under strain, in the DFT code (256 atoms): 340 s on one H100.", "DD-r²SCAN relaxation and search for lower states of the perfect supercell, in the DFT code (256 atoms): 54 s on one H200.", "DD-r²SCAN relaxation and search for lower states, in the DFT code (256 atoms): 72 s on one H100.", "r²SCAN relaxation and search for lower states of the perfect supercell, in the DFT code (256 atoms): 276 s on 16 vCPUs (AMD EPYC).", "r²SCAN relaxation and search for lower states, in the DFT code (256 atoms): 400 s on 16 vCPUs (Intel Xeon 6975P-C)."]}